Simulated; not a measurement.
{"formula": "BaCrCoP2", "space_group": "I-4m2", "property": "magnetic ground state among collinear orders", "method": {"name": "r²SCAN", "program": "dft", "known_error": "On metals of V to Ni other than oxides and halides in our tests, it told rightly whether a magnet has a net moment or is an antiferromagnet in 82 of 96, made strong magnets' net moments 14% too large on average, and gave moments to 13 of 22 that have no magnetic order. Its competing phases and elements may have used any of our builds. Put on one zero, their energies agreed within 0.13 meV per atom in nine of ten, but about one magnetic run in fifty ended in another state."}, "notes": ["The moments are spins alone, and a site's is that within a sphere whose radius is about 0.4 of its atom's shortest bond.", "The polarisation is averaged over about 0.1 eV.", "Moments that are too large can reverse the polarisation's sign, as they do in iron.", "In our tests r²SCAN made most magnetic metals' net moments too large, a few by over half. A weak moment can be several times too large, and even a large one may not be real."], "caution": "Some of these results are doubtful; see the notes after them.", "values": {"magnetic_order": "ferrimagnetic", "kind_of_order_is_decided_in_this_method": false, "net_moment_μB_per_formula_unit": 1.09, "magnetisation_T": 0.13, "site_moments_μB": {"Cr": 2.39, "Co": -1.34, "P": -0.11}, "spin_polarisation_at_fermi_level_percent": 46, "list_of_orders": [{"order": "the ground state's order (spins opposed in all of the Co–Cr pairs at 2.76 Å, none of the Cr–Cr pairs at 3.91 Å and all of the Co–Cr pairs at 6.31 Å)", "energy_meV_per_magnetic_atom": 0}, {"order": "spins opposed in all of the Co–Cr pairs at 2.76 Å, none of the Cr–Cr pairs at 3.91 Å and half of the Co–Cr pairs at 6.31 Å", "energy_meV_per_magnetic_atom": 2.0}, {"order": "spins opposed in all of the Co–Cr pairs at 2.76 Å, none of the Cr–Cr pairs at 3.91 Å and none of the Co–Cr pairs at 6.31 Å", "energy_meV_per_magnetic_atom": 4.3}]}, "structure": {"cell": {"a": 3.908, "c": 12.622}, "sites": [["Ba", "2a", 0, 0, 0], ["Cr", "2c", 0, 0.5, 0.25], ["Co", "2d", 0, 0.5, 0.75], ["P", "4e", 0, 0, 0.3455]], "relaxed_in": "r²SCAN", "starting_structure": "a guess, made by putting other elements into another crystal's structure, and relaxing or resizing it with learned potentials"}, "ground_state": {"method": "r²SCAN", "program": "dft", "energy_above_hull_meV_per_atom": 0}, "notes_on_the_results": {"notes": ["By their coarse meshes of k-points, the list's energies can be several meV off.", "The magnetic order is undecided, since the lowest states are too close to rank with confidence. One of them has opposed spins and no net moment, and the values are for another. Spins are opposed in all of the Co–Cr pairs at 2.76 Å and in none of the Co–Co pairs at 3.91 Å.", "This is the lowest state found from 11 collinear starts. The list's distances and energies, per Cr or Co atom, are from rougher runs with fewer k-points, on the structure relaxed from parallel spins. Some spins of a parallel start turned over by themselves, so there is no relaxed parallel state to compare with. The list leaves out further states, from +122 up.", "It isn't a half-metal: the minority spin has a gap of 0.22 eV, but the Fermi level lies 0.09 eV below it."]}}